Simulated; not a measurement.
{"property": "how strain changes a point defect's energies", "host": "zinc-blende BAs", "formula": "BAs", "defect": "a vacancy of B", "symbol": "v_B", "method": "Plane-wave PAW DFT, in a supercell of 256 sites with one k-point away from Γ, Gaussian smearing of 0.01 eV and no symmetry, at 0 K and without vibrations, dispersion or spin–orbit coupling. Each charge starts from its own lowest site, structure and spin, which a search of many sites, rebonded shapes and random moves had found in r²SCAN and HSE06, without strain and with an older build. Other low shapes or spins were tried again here, and any that came lower was taken. HSE06 relaxed the atoms to 0.005 eV/Å without strain, and to 0.01 at each strain of the series. DD-r²SCAN and r²SCAN each moved the atoms again, without strain. Each method has its own lattice and elastic constants, and its cutoff's middle is 390 eV in HSE06, 450 eV in DD-r²SCAN and 450 eV in r²SCAN. DD-r²SCAN is a dielectric-dependent global hybrid on r²SCAN, whose 10.7% of exact exchange is the inverse of r²SCAN's optical permittivity. G₀W₀ gives only the slope of the host's gap, on r²SCAN's orbitals and lattice and among 6×6×6 k-points. Each relaxed cell was searched for lower electronic states, with an open shell's net spin held. A strained one starts from the unstrained structure and magnetic order, so another form may come lower under strain. Dipoles come from the stress less the perfect supercell's, averaged over the defect's own symmetry. Charged formation energies have Kumagai and Oba's correction, with r²SCAN's static permittivity and its slope in the strain. Their dipoles take the band edge's own slope, in place of the program's estimated offset.", "known_error": "Against measurements, and as a share of their mean size, HSE06 missed the volumes of 12 dopants in Si, Ge, GaAs and diamond by 20% on average, the pressure shifts of 16 levels in Si, Ge, GaAs and InP by 19%, and the traceless dipoles of 6 defects in Si and diamond by 26%, with every clear sign right. Most of those levels' shifts are largely the band's own. No other host was checked, and so no oxide or nitride.", "definitions": "Strain and stress are positive in tension. The conventional cell's a lies along x and its b in the plane of x and y, and tensors are listed as xx, yy, zz, yz, xz and xy. The elastic dipole is minus the formation energy's slope in the strain, with the atoms' chemical potentials fixed. The relaxation volume is that energy's slope in the pressure, where 1 Å³ is 6.24 meV/GPa. It's the crystal's change of volume at a fixed number of sites. An atom's listed neighbours are only its nearest, and may leave out bonds that are over about a tenth longer. So these volumes and the series leave out the new site that a vacancy's atom may take elsewhere, which its formation volume and enthalpy would include. A charged defect's values depend on where its electrons go, and have the Fermi level tied to the valence band's top unless they name the conduction band. Where a strain splits either edge, dipoles and slopes take its mean, while the series takes the highest valence state and the lowest conduction one. Under biaxial strain the crystal is a film on the named plane with a free face, and under uniaxial stress a bar along the named direction with free sides, both by linear elasticity. Planes or directions that are alike in HSE06 are listed apart where another method tells them apart. They may be alike only by chance. Otherwise that method's state has less symmetry, or a slight distortion was averaged away in HSE06, and then which of them is singled out is arbitrary. Slopes are for the printed orientation under each equivalent plane or direction. The series takes at each sign the one that lowers the energy most, as if the defect could turn. Each charge is oriented and turned by itself, so the difference of two charges' printed slopes needn't be a level's.", "notes": ["At the charge 0: Another spin lay close in the search, so the spin is uncertain.", "At the charge -1: Another spin lay close in the search, so the spin is uncertain.", "By the search it can also take the charge -3, at which it wasn't strained.", "In r²SCAN the dipole of the charge -2 has other axes than in HSE06, so that state has turned or taken another distortion.", "At a biaxial strain of +1% in HSE06, the charge -2 may have changed its form, as its energy is 22 meV lower than the stresses account for."], "host_crystal": {"space_group": "F-43m", "a_b_c_Å": {"HSE06": [4.771, 4.771, 4.771], "DD-r²SCAN": [4.773, 4.773, 4.773], "r²SCAN": [4.785, 4.785, 4.785]}, "volume_per_atom_Å3": {"HSE06": 13.58, "DD-r²SCAN": 13.6, "r²SCAN": 13.69}, "bulk_modulus_GPa": {"HSE06": 146, "DD-r²SCAN": 145, "r²SCAN": 140}, "elastic_constants_in_HSE06_GPa": {"C11": 296, "C12": 71, "C44": 160}, "band_gap_eV": {"HSE06": 1.82, "DD-r²SCAN": 1.87, "r²SCAN": 1.38}, "gap_under_pressure_meV_per_GPa": {"HSE06": -6.7, "DD-r²SCAN": -6.5, "r²SCAN": -7.0, "G₀W₀": -5.5}, "dipole_to_add_per_unit_charge_for_the_conduction_band_in_HSE06_eV": [-1.0, -1.0, -1.0, 0.0, 0.0, 0.0]}, "states": [{"charge": 0, "net_spin_μB": 3, "structure_in_HSE06": {"point_group_within_0.04_Å": "-43m", "in_words": "A site of B, which in the perfect crystal has 4 neighbours at a mean 2.07 Å, is empty, with 4 As at 2.07 Å from its middle. The largest moments, in μB, are 0.40 on As, 0.40 on As, 0.40 on As and 0.40 on As.", "nearest_atoms_Å": ["As 1.20 1.19 1.19", "As -1.19 1.19 -1.19", "As 1.19 -1.19 -1.19", "As -1.20 -1.19 1.19"]}, "elastic_dipole_eV": {"HSE06": [-0.4, -0.4, -0.4, 0.0, 0.0, 0.0], "DD-r²SCAN": [-0.2, -0.2, -0.2, 0.0, 0.0, 0.0], "r²SCAN": [-0.4, -0.4, -0.4, 0.0, 0.0, 0.0]}, "relaxation_volume_Å3": {"HSE06": -0.4, "DD-r²SCAN": -0.2, "r²SCAN": -0.4}, "slopes_of_the_formation_energy": {"meV_per_%_of_biaxial_strain": {"(0 0 1), (0 1 0), (1 0 0)": {"HSE06": 6, "DD-r²SCAN": 3, "r²SCAN": 5}}, "meV_per_%_of_strain_under_uniaxial_stress": {"[1 1 0], [1 -1 0], [1 0 -1], [0 1 1], [0 1 -1], [1 0 1]": {"HSE06": 3, "DD-r²SCAN": 2, "r²SCAN": 3}}}}, {"charge": -1, "net_spin_μB": 2, "structure_in_HSE06": {"point_group_within_0.04_Å": "-42m", "in_words": "A site of B, which in the perfect crystal has 4 neighbours at a mean 2.07 Å, is empty, with 4 As at 2.02 Å from its middle. The largest moments, in μB, are 0.27 on As, 0.27 on As, 0.27 on As and 0.27 on As.", "nearest_atoms_Å": ["As 1.13 1.22 1.13", "As -1.13 1.22 -1.13", "As 1.13 -1.22 -1.13", "As -1.13 -1.22 1.13"]}, "elastic_dipole_eV": {"HSE06": [-4.8, 4.8, -4.8, 0.0, 0.0, 0.0], "DD-r²SCAN": [-4.6, 5.1, -4.6, 0.0, 0.0, 0.0], "r²SCAN": [-4.3, 4.8, -4.3, 0.0, 0.0, 0.0]}, "relaxation_volume_Å3": {"HSE06": -1.8, "DD-r²SCAN": -1.5, "r²SCAN": -1.5}, "relaxation_volume_with_the_Fermi_level_at_the_conduction_band_Å3": {"HSE06": -0.7, "DD-r²SCAN": -0.5, "r²SCAN": -0.4}, "slopes_of_the_formation_energy": {"meV_per_%_of_biaxial_strain": {"(0 0 1), (1 0 0)": {"HSE06": -23, "DD-r²SCAN": -26, "r²SCAN": -24}, "(0 1 0)": {"HSE06": 120, "DD-r²SCAN": 116, "r²SCAN": 109}}, "meV_per_%_of_strain_under_uniaxial_stress": {"[1 1 0], [1 -1 0], [0 1 1], [0 1 -1]": {"HSE06": -11, "DD-r²SCAN": -13, "r²SCAN": -12}, "[1 0 -1], [1 0 1]": {"HSE06": 59, "DD-r²SCAN": 57, "r²SCAN": 53}}}}, {"charge": -2, "net_spin_μB": 1, "structure_in_HSE06": {"point_group_within_0.04_Å": "mm2", "in_words": "A site of B, which in the perfect crystal has 4 neighbours at a mean 2.07 Å, is empty, with 4 As at 1.99 Å from its middle. The largest moments, in μB, are 0.25 on As and 0.25 on As.", "nearest_atoms_Å": ["As -1.11 1.21 -1.11", "As 1.11 1.21 1.11", "As 1.15 -1.15 -1.15", "As -1.15 -1.15 1.15"]}, "elastic_dipole_eV": {"HSE06": [-3.2, 1.5, -3.2, 0.0, -5.7, 0.0], "DD-r²SCAN": [-2.4, 1.8, -3.5, 0.0, -5.6, 0.0], "r²SCAN": [1.1, 1.1, -6.5, 0.0, 0.0, 0.0]}, "relaxation_volume_Å3": {"HSE06": -1.8, "DD-r²SCAN": -1.5, "r²SCAN": -1.6}, "relaxation_volume_with_the_Fermi_level_at_the_conduction_band_Å3": {"HSE06": 0.3, "DD-r²SCAN": 0.6, "r²SCAN": 0.6}, "slopes_of_the_formation_energy": {"meV_per_%_of_biaxial_strain": {"(0 0 1)": {"HSE06": 1, "DD-r²SCAN": -10, "r²SCAN": -52}, "(0 1 0)": {"HSE06": 72, "DD-r²SCAN": 67, "r²SCAN": 59}, "(1 0 0)": {"HSE06": 1, "DD-r²SCAN": 5, "r²SCAN": 59}}, "meV_per_%_of_strain_under_uniaxial_stress": {"[1 1 0], [1 -1 0]": {"HSE06": 1, "DD-r²SCAN": -5, "r²SCAN": -25}, "[1 0 -1]": {"HSE06": -23, "DD-r²SCAN": -24, "r²SCAN": 29}, "[0 1 1], [0 1 -1]": {"HSE06": 1, "DD-r²SCAN": 3, "r²SCAN": 29}, "[1 0 1]": {"HSE06": 93, "DD-r²SCAN": 90, "r²SCAN": 29}}}}], "levels": [{"transition": "(0/-1)", "above_the_valence_band_eV": {"HSE06": 0.74, "DD-r²SCAN": 0.72, "r²SCAN": 0.46}, "growth_of_its_distance_from_the_valence_band_meV_per_GPa": {"HSE06": -8, "DD-r²SCAN": -8, "r²SCAN": -7}, "growth_of_its_distance_from_the_conduction_band_meV_per_GPa": {"HSE06": 2, "DD-r²SCAN": 1, "r²SCAN": 0}}, {"transition": "(-1/-2)", "above_the_valence_band_eV": {"HSE06": 1.17, "DD-r²SCAN": 1.17, "r²SCAN": 0.9}, "growth_of_its_distance_from_the_valence_band_meV_per_GPa": {"HSE06": 0, "DD-r²SCAN": 0, "r²SCAN": -1}, "growth_of_its_distance_from_the_conduction_band_meV_per_GPa": {"HSE06": -7, "DD-r²SCAN": -7, "r²SCAN": -6}}], "agreement_of_the_methods": "Each of the defect's volumes and slopes has 3 methods. Of the 16 that aren't close to zero, they differ on the sign of 3 (the biaxial slope for the charge -2 on (0 0 1), the uniaxial slope for the charge -2 on [1 1 0] and the uniaxial slope for the charge -2 on [1 0 -1]), and their range is a median 18% of the largest size. They agree on the order of the charges' volumes.", "series_in_HSE06": {"hydrostatic_pressure": {"volume_change_%": [-1.5, 0.0, 1.5], "pressure_GPa": [2.26, 0.0, -2.11], "band_gap_eV": [1.804, 1.819, 1.834], "charge_0": {"change_in_formation_energy_meV": [-12, 0, 1], "mean_distance_from_an_empty_site_of_B_to_its_neighbours_Å": [2.044, 2.068, 2.092]}, "charge_-1": {"change_in_formation_energy_meV": [-30, 0, 19], "mean_distance_from_an_empty_site_of_B_to_its_neighbours_Å": [1.996, 2.018, 2.04]}, "charge_-2": {"change_in_formation_energy_meV": [-31, 0, 20], "mean_distance_from_an_empty_site_of_B_to_its_neighbours_Å": [1.967, 1.988, 2.01]}, "(0/-1)_above_the_valence_band_eV": [0.718, 0.736, 0.754], "(-1/-2)_above_the_valence_band_eV": [1.164, 1.165, 1.165]}, "biaxial_strain_on_(0 0 1)_unless_another_is_named": {"strain_%": [-2.0, -1.0, 0.0, 1.0, 2.0], "stress_GPa": [-7.17, -3.45, 0.0, 3.2, 6.18], "volume_change_per_unit_strain": 1.52, "band_gap_eV": [1.547, 1.685, 1.819, 1.603, 1.396], "rise_of_the_valence_top_beyond_its_mean_slope_meV": [111, 53, 0, 99, 195], "what_spin–orbit_coupling_would_add_to_that_rise_meV": [-2, -1, 0, -33, -47], "charge_0": {"change_in_formation_energy_meV": [-67, -20, 0, -7, -40], "mean_distance_from_an_empty_site_of_B_to_its_neighbours_Å": [2.021, 2.044, 2.068, 2.093, 2.119]}, "charge_-1": {"plane": ["(0 1 0)", "(0 1 0)", null, "(0 0 1)", "(0 0 1)"], "change_in_formation_energy_meV": [-418, -190, 0, -132, -278], "mean_distance_from_an_empty_site_of_B_to_its_neighbours_Å": [1.973, 1.994, 2.018, 2.041, 2.063]}, "charge_-2": {"plane": ["(0 1 0)", "(0 1 0)", null, "(0 0 1)", "(0 0 1)"], "change_in_formation_energy_meV": [-420, -192, 0, -253, -516], "mean_distance_from_an_empty_site_of_B_to_its_neighbours_Å": [1.947, 1.967, 1.988, 2.008, 2.029]}, "(0/-1)_above_the_valence_band_eV": [0.385, 0.566, 0.736, 0.612, 0.499], "(-1/-2)_above_the_valence_band_eV": [1.163, 1.163, 1.165, 1.043, 0.927]}, "uniaxial_stress_along_[1 1 0]_unless_another_is_named": {"strain_%": [-1.0, 0.0, 1.0], "stress_GPa": [-3.36, 0.0, 3.17], "volume_change_per_unit_strain": 0.75, "band_gap_eV": [1.709, 1.819, 1.705], "rise_of_the_valence_top_beyond_its_mean_slope_meV": [70, 0, 48], "what_spin–orbit_coupling_would_add_to_that_rise_meV": [-26, 0, -14], "charge_0": {"change_in_formation_energy_meV": [-10, 0, -3], "mean_distance_from_an_empty_site_of_B_to_its_neighbours_Å": [2.056, 2.068, 2.081]}, "charge_-1": {"direction": ["[1 0 -1]", null, "[1 1 0]"], "change_in_formation_energy_meV": [-138, 0, -79], "mean_distance_from_an_empty_site_of_B_to_its_neighbours_Å": [2.006, 2.018, 2.032]}, "charge_-2": {"direction": ["[1 0 1]", null, "[1 0 -1]"], "change_in_formation_energy_meV": [-243, 0, -123], "mean_distance_from_an_empty_site_of_B_to_its_neighbours_Å": [1.977, 1.988, 1.999]}, "(0/-1)_above_the_valence_band_eV": [0.608, 0.736, 0.66], "(-1/-2)_above_the_valence_band_eV": [1.059, 1.165, 1.121]}}, "run_times": ["r²SCAN relaxation and search for lower states of the perfect supercell, in the DFT code (256 atoms): 276 s on 16 vCPUs (AMD EPYC).", "r²SCAN relaxation, in the DFT code, 3 runs (255 atoms): 145 to 538 s each on 16 vCPUs (AMD EPYC, Intel Xeon).", "HSE06 relaxation and search for lower states of the perfect supercell, in the DFT code (256 atoms): 41 s on one H200.", "HSE06 relaxation, in the DFT code, 4 runs (255 atoms): 22 to 47 s each on one H100.", "HSE06 relaxation and search for lower states, in the DFT code, 4 runs (255 atoms): 53 to 93 s each on one H100.", "HSE06 relaxations and searches for lower states under strain of the perfect supercell, in the DFT code, 3 runs (256 atoms): 79 to 138 s each on one H200.", "HSE06 relaxations and searches for lower states under strain, in the DFT code, 3 runs (255 atoms): 290 to 386 s each on one H100.", "r²SCAN relaxation, in the DFT code (255 atoms): 219 s on 8 vCPUs (AMD EPYC).", "HSE06 relaxations and searches for lower states under strain of the perfect supercell, in the DFT code, 3 runs (256 atoms): 84 to 144 s each on one H100.", "DD-r²SCAN relaxation and search for lower states of the perfect supercell, in the DFT code (256 atoms): 54 s on one H200.", "DD-r²SCAN relaxation and search for lower states, in the DFT code, 3 runs (255 atoms): 79 to 103 s each on one H100.", "r²SCAN relaxation and search for lower states, in the DFT code, 3 runs (255 atoms): 484 to 1,535 s each on 16 vCPUs (AMD EPYC, AMD EPYC 9755, Intel Xeon)."]}